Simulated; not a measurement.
{"formula": "TlGdSiS4", "space_group": "P2_1", "property": "magnetic ground state among collinear orders", "method": {"name": "r²SCAN+rVV10", "program": "dft", "known_error": "On compounds whose moments are Gd's in our tests, it told rightly whether a magnet has a net moment or is an antiferromagnet in 74 of 88, and gave a net moment to 14 of the 68 antiferromagnets. Its competing phases and elements may have used any of our builds. Put on one zero, their energies agreed within 0.13 meV per atom in nine of ten, but about one magnetic run in fifty ended in another state."}, "notes": ["The moments are spins alone, and a site's is that within a sphere whose radius is about 0.4 of its atom's shortest bond.", "The values with spin–orbit coupling rest on a further run, with no atom moved and the spins started along c. All the others leave it out.", "The gap in r²SCAN+rVV10 is typically 20 to 30% too narrow, by our tests.", "With spin–orbit coupling a gap in r²SCAN+rVV10 is usually too narrow, so it needn't be nearer the real one than the gap without."], "caution": "Some of these results are doubtful; see the notes after them.", "structure": {"cell": {"a": 6.39, "b": 6.564, "c": 8.574, "beta": 108.3}, "sites": [["Tl", "2a", 0.2352, 0, 0.432], ["Gd", "2a", 0.2675, 0.0166, 0.9476], ["Si", "2a", 0.2859, 0.4827, 0.1808], ["S", "2a", 0.0852, 0.4349, 0.9333], ["S", "2a", 0.0924, 0.4835, 0.3383], ["S", "2a", 0.4829, 0.7496, 0.2085], ["S", "2a", 0.4752, 0.7462, 0.7745]], "relaxed_in": "r²SCAN+rVV10", "starting_structure": "a guess, made by putting other elements into another crystal's structure, and relaxing or resizing it with learned potentials"}, "values": {"magnetic_order": "antiferromagnetic", "kind_of_order_is_decided_in_this_method": false, "net_moment_μB_per_formula_unit": 0.0, "site_moments_μB": {"Gd": [6.98, -6.98]}, "with_spin_orbit": {"sizes_of_spin_moments_μB": {"Gd": 6.95}}, "without_it_on_the_same_k_points": {"sizes_of_spin_moments_μB": {"Gd": 6.98}}, "list_of_orders": [{"order": "spins opposed in all of the Gd–Gd pairs at 4.33 Å, none at 5.02 Å and all at 8.06 Å", "energy_meV_per_magnetic_atom": -0.3}, {"order": "spins opposed in all of the Gd–Gd pairs at 4.33 Å, none at 5.02 Å and none at 8.06 Å", "energy_meV_per_magnetic_atom": -0.3}, {"order": "spins opposed in all of the Gd–Gd pairs at 4.33 Å, all at 5.02 Å and none at 8.06 Å", "energy_meV_per_magnetic_atom": -0.3}, {"order": "the ground state's order (spins opposed in all of the Gd–Gd pairs at 4.33 Å, all at 5.02 Å and all at 8.06 Å)", "energy_meV_per_magnetic_atom": -0.3}, {"order": "parallel spins", "energy_meV_per_magnetic_atom": 0}]}, "ground_state": {"method": "r²SCAN+rVV10", "program": "dft", "energy_above_hull_meV_per_atom": 0}, "notes_on_the_results": {"notes": ["By their coarse meshes of k-points, the list's energies can be several meV off.", "The lowest orders that were compared lie within 1 meV per magnetic atom of each other, so in this method the crystal would order only below about 10 K, if at all, unless other pairs of spins couple more strongly.", "The magnetic order is undecided, since the lowest states are too close to rank with confidence. One of them has a net moment of 7.0 μB per formula unit, and the values are for another. Spins are opposed in all of the Gd–Gd pairs at 4.33 Å and in all at 5.02 Å. The spins form alternating (010) layers, 3.3 Å apart.", "This is the lowest state found from ten collinear starts. The list's distances and energies, per Gd, are from rougher runs with fewer k-points, on the structure relaxed from parallel spins. With the full k-points, and relaxed only where that promised a gain, this state lies 0.3 meV per Gd below parallel spins. Relaxing this order promised next to no gain, so its structure is the one to which the parallel start relaxed. The order that is lowest in the list has no final run to set against this one, so the pattern of the opposed spins is in doubt. The gap depends on the order: in r²SCAN+rVV10 and on the same k-points, another state, with a net moment of 7.0 μB per formula unit, has a gap that is 0.07 eV narrower. The list leaves out further states, from −0.1 up."]}}